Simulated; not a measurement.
{"reaction": "IrH(PF3)3 + HCl → IrH2Cl(PF3)3", "what": "Oxidative addition in the gas: the metal inserts into the Cl–H bond of HCl.", "about": "One reaction of two uncharged molecules in the gas. The first is a precursor for atomic layer or chemical vapour deposition, a fragment of one or the product of its earlier exchanges, and the other a co-reactant, etchant, by-product or radical that it may meet. Such reactions run where doses overlap, and are only analogues of those on a surface. The reaction was listed by rule, so the same pair may react faster in another way, and its molecules may never have been made. Each is taken as a monomer, though some, such as BH3 and many of Al's, dimerise. Formulas show which atoms are joined, and no multiple bonds.", "method": {"program": "PySCF 2.15.1, in Gaussian basis sets with density fitting. Elements beyond Kr have scalar-relativistic core potentials, and lighter ones no relativity.", "search": "The learned potential OrbMol-v2 searched each molecule's shapes, conformers and spins. It sought the path from random guesses with the bonds half made, and by drawing the free molecules together, and followed each saddle down on both sides. Isomers of one complex are taken to interconvert freely.", "structures": "The lowest few forms of each molecule and the lowest path's saddles were relaxed in ωB97X-D3(BJ), in def2-TZVP with def2-SVP on C and H. So were that path's intermediates, and the reactants' complex and the deepest one where the potential binds them by over 34 kJ/mol, in one whole spin. That functional also gave the harmonic vibrations (by finite differences), the dipoles, the Mayer bond orders and the Hirshfeld charges, whose free atoms are spherical, spin-restricted Hartree–Fock ones.", "energies": "Single points on those structures in def2-TZVPD, with no counterpoise correction. ωB97M-V is the main method, and each molecule has the spin that is lowest in it. Open shells are unrestricted, and so is a singlet saddle, pair's complex or molecule with a partly filled d shell, where ωB97X-D3(BJ) finds that lower. Those states were tested for stability only in that functional, from which the others start. The d⁰ molecules of Cr, Ru and Os were tested too, unless a doubt says otherwise, but are taken as open shells only where all four functionals prefer that by 8 kJ/mol or more, since exact exchange favours it. Other singlet molecules are restricted and untested. r²SCAN has no exact exchange, and usually puts barriers too low. Spin–orbit coupling is left out, but for the levels of free O, OH and halogen atoms, which are from separate first-order PBE0 runs in our DFT code.", "thermal_terms": "Ideal gases at 1 bar, of rigid rotors with unscaled harmonic vibrations, each in one conformer. The entropy of modes under about 100 cm⁻¹ is damped by Grimme's formula. All the methods share these terms.", "rates": "Transition-state theory from the free reactants over each saddle, with Eckart's tunnelling. That is in series with their meeting, as hard spheres 5 Å across, and with the products' parting, by detailed balance with such a meeting (or for a single product, with its falling apart at kT/h). They're forward rates, in the limit of high pressure, with any complex in a steady state. An error of 10 kJ/mol changes one eightfold at 300 °C. The shared entropies' error can be tenfold too, and isn't in the spread."}, "known_errors": ["Against measurements on small molecules, ωB97M-V missed three of our five marks. Its reaction enthalpies are off by 7 kJ/mol on average (8%) in 27 cases with no transition metal, which passed, and by 20 (24%) in 14 with one, which missed. Its 16 rates of abstraction are off threefold on average, which passed. Its 12 other rates are off twentyfold, and their changes between like cases by 106%, which missed. The worst are its only two of transition metals: Ti(NMe2)4 with NH3 is ten million times too slow, for no known reason, and Fe(CO)4 with H2, which changes spin, 20,000 times too fast. Its 20 activation energies are off by 7 kJ/mol (42%), which missed. In that order CCSD(T), which lacks that Ti case, is off by 6%, 16%, elevenfold, eightfold and 21%. Four more cases have no calculated rate. Nearly all the rates are of silanes and germanes, and none is of Mo, W, Ru, Rh or Ir, nor of an exchange between centres, a silylation, an addition to an oxo or a transfer of O.", "In 47 random cases with a rate, most of them small, a separate search from other random starts gave one over ten times higher in 1 (2%), by 300,000 times, and over ten times lower in 2.", "DFT refines only the potential's lowest saddle for a stage, unless that fails. "], "molecules": {"IrH(PF3)3": {"spin": "singlet", "charges_e": ["Ir -0.23"], "dipole_D": 0.33, "symmetry_number": 1}, "HCl": {"spin": "singlet", "reacting_bonds": ["Cl–H 1.28 Å, order 0.99"], "charges_e": ["Cl -0.13"], "dipole_D": 1.26, "symmetry_number": 1}, "IrH2Cl(PF3)3": {"spin": "singlet", "reacting_bonds": ["Ir–Cl 2.43 Å, order 0.61", "Ir–H 1.62 Å, order 0.75"], "charges_e": ["Ir -0.12"], "dipole_D": 3.34, "symmetry_number": 1}}, "the_parted_bond_in_the_product": "Cl–H 2.93 Å, order 0.00", "reaction_enthalpy_at_298_K_kJ_mol": {"ωB97M-V": -120.3, "PW6B95-D3(BJ)": -101.9, "PBE0-D3(BJ)": -114.8, "r²SCAN-D4": -119.9, "range": "18.4 kJ/mol, 16% of their mean size", "signs": "agree"}, "of_which_zero_point_kJ_mol": 11.7, "reaction_entropy_at_298_K_J_mol_K": -153.5, "ωB97M-V_reaction_free_energy_at_1_bar_kJ_mol": {"100 °C": -62.5, "200 °C": -46.4, "300 °C": -30.2, "400 °C": -14.0}, "paths": [{"whole_spin": "singlet", "tries": 128, "path": "The lowest found. A lower one may exist.", "stages": [{"saddle_between": "the reactants' complex and the product, by descents in DFT", "imaginary_mode_cm-1": "550i", "enthalpy_over_the_free_reactants_at_298_K_kJ_mol": {"ωB97M-V": -2.4, "PW6B95-D3(BJ)": 5.7, "PBE0-D3(BJ)": -9.3, "r²SCAN-D4": -15.3, "range": "21.0 kJ/mol, 257% of their mean size", "signs": "differ"}, "of_which_zero_point_kJ_mol": 1.0, "entropy_at_298_K_J_mol_K": -150.7, "parting": ["Cl–H 1.51 Å, order 0.54"], "forming": ["Ir–Cl 2.55 Å, order 0.41", "Ir–H 1.77 Å, order 0.35"], "charge_on_the_first_reactants_atoms_e": 0.04, "structure_Å": "Ir 0.00 0.00 0.00; F -0.66 1.14 2.93; P 0.10 0.03 2.15; F 1.50 0.21 2.80; F -0.35 -1.20 2.99; F 3.16 0.53 -0.37; P 1.80 0.72 -1.09; F 1.93 2.25 -1.42; F 2.20 0.15 -2.49; F -1.45 2.40 -1.71; P -1.30 1.80 -0.29; F -2.81 1.71 0.08; F -0.94 3.10 0.49; H 0.90 -1.33 0.23; Cl -1.51 -1.41 -1.49; H -1.38 -1.11 -0.01"}]}], "rates": {"°C": [100, 200, 300, 400], "log10_rate_constant_cm3_per_molecule_and_s": {"ωB97M-V": [-14.0, -14.0, -13.9, -13.9], "PW6B95-D3(BJ)": [-15.1, -14.8, -14.6, -14.5], "PBE0-D3(BJ)": [-13.0, -13.2, -13.3, -13.3], "r²SCAN-D4": [-12.2, -12.5, -12.7, -12.8], "range": [2.9, 2.3, 1.9, 1.7]}, "ωB97M-V_log10_chance_per_collision": [-4.6, -4.6, -4.6, -4.6], "ωB97M-V_limited_at_300_°C_by": "a saddle", "ωB97M-V_tunnelling_factor_at_the_highest_saddle": [1.0, 1.0, 0.99, 0.99]}, "doubts": ["A single product has to lose its energy in collisions, so at a reactor's low pressure the rate can be far lower, or the product may fall apart in another way."], "run_times": ["search over shapes, conformers and spins, with the learned potential OrbMol-v2, 3 runs (2 to 16 atoms): 10 to 79 s each on 4 vCPUs (AMD EPYC).", "ωB97X-D3(BJ) relaxations and vibrations, and single points in four functionals, in PySCF, 2 runs (14 to 16 atoms): 2,361 to 2,865 s each on 32 vCPUs (AMD EPYC).", "ωB97X-D3(BJ) relaxations and vibrations, and single points in four functionals, in PySCF (2 atoms): 8 s on 4 vCPUs (AMD EPYC).", "search for a reaction's path, with the learned potential OrbMol-v2, 2 runs (16 atoms): 386 to 425 s each on 16 vCPUs (AMD EPYC).", "ωB97X-D3(BJ) saddle search and vibrations, and single points in four functionals, in PySCF (16 atoms): 7,152 s on 32 vCPUs (Intel Xeon)."]}